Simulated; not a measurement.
{"formula": "Bi6MgNb3O18", "space_group": "P1", "property": "effective masses", "method": {"name": "r²SCAN without spin–orbit coupling or phonons, as the bare bands' conductivity masses, averaged over each edge's carriers at 300 K", "program": "The DFT code and BoltzTraP2 26.3.1"}, "notes": ["A carrier's mass is the harmonic mean over directions.", "The distance to the next band is the least at one k-point, among the states within 0.1 eV of the edge.", "A density-of-states mass is that of one band with both spins which would hold as many carriers.", "Spin–orbit coupling on its heavy atoms can change the masses markedly.", "The moments are held in their order, which a real crystal may have lost at 300 K. Another order, even of nearly the same energy, can halve or double a heavy mass.", "Values are capped at 50 mₑ. A heavier mass is only rough, and the interpolation's noise can make it far too light.", "Coordinates of k are in the reciprocal axes of the conventional cell.", "The remaining notes are on the crystal's structure and ground state.", "r²SCAN can choose the wrong magnetic order, or give one to a crystal that really has none."], "caution": "Some of these results are doubtful; see the notes after them.", "values": {"electron_mass_mₑ": 5.5, "electron_masses_by_direction_mₑ": {"at 20° from a": 2.2, "at 20° from b": 13, "at 2° from the normal to the ab plane": "over 50"}, "electron_density_of_states_mass_mₑ": 3.3, "effective_density_of_conduction_states_at_300_K_per_cm3": 1.5e+20, "conduction_bottom_at": "zone-boundary point k = (0, 0, 0.5)", "distance_to_the_next_conduction_band_of_its_spin_eV": 2.31, "distance_to_the_conduction_bottom_of_the_other_spin_eV": 2.31, "hole_mass_mₑ": 4.5, "hole_masses_by_direction_mₑ": {"at 10° from a": 1.9, "at 10° from b": 8.8, "normal to the ab plane": "over 50"}, "hole_density_of_states_mass_mₑ": 5.3, "effective_density_of_valence_states_at_300_K_per_cm3": 3.1e+20, "valence_top_at": "zone-boundary point k = (0.5, 0.5, −0.5)", "distance_to_the_next_valence_band_of_its_spin_eV": 0.03, "distance_to_the_valence_top_of_the_other_spin_eV": 0.0}, "structure": {"cell": {"a": 5.419, "b": 5.507, "c": 13.266, "alpha": 90.53, "beta": 101.63, "gamma": 89.78}, "sites": [["Bi", "1a", 0, 0, 0], ["Bi", "1a", 0.0309, 0.5197, 0.196], ["Bi", "1a", 0.2471, 0.5107, 0.623], ["Bi", "1a", 0.4319, 0.4578, 0.9973], ["Bi", "1a", 0.5773, 0.9964, 0.1995], ["Bi", "1a", 0.7494, 0.0205, 0.6192], ["Mg", "1a", 0.332, 0.072, 0.7781], ["Nb", "1a", 0.1611, 0.0618, 0.434], ["Nb", "1a", 0.6564, 0.5651, 0.4313], ["Nb", "1a", 0.8243, 0.5766, 0.7821], ["O", "1a", 0.0106, 0.3143, 0.7251], ["O", "1a", 0.0915, 0.7856, 0.7218], ["O", "1a", 0.2338, 0.2763, 0.103], ["O", "1a", 0.2595, 0.7697, 0.1037], ["O", "1a", 0.3262, 0.0966, 0.9266], ["O", "1a", 0.3262, 0.1236, 0.6029], ["O", "1a", 0.3715, 0.3675, 0.4244], ["O", "1a", 0.4616, 0.8784, 0.4325], ["O", "1a", 0.5168, 0.4064, 0.7727], ["O", "1a", 0.6661, 0.8966, 0.7709], ["O", "1a", 0.6373, 0.6094, 0.6006], ["O", "1a", 0.6685, 0.5882, 0.2958], ["O", "1a", 0.7396, 0.2764, 0.1077], ["O", "1a", 0.7705, 0.7749, 0.1086], ["O", "1a", 0.9125, 0.3148, 0.479], ["O", "1a", 0.977, 0.8007, 0.4851], ["O", "1a", 0.968, 0.5688, 0.9189], ["O", "1a", 1.0097, 0.055, 0.2988]], "relaxed_in": "r²SCAN", "starting_structure": "a guess, made by putting other elements into another crystal's structure, and relaxing or resizing it with learned potentials"}, "ground_state": {"method": "r²SCAN", "program": "dft", "energy_above_hull_meV_per_atom": 24, "magnetic_order": "ferromagnetic", "kind_of_order_is_decided_in_this_method": false}, "notes_on_the_results": {"notes": ["Electrons, whose edge lies at the zone-boundary point k = (0, 0, 0.5): 2.18 mₑ at 20° from a, 12.7 at 20° from b and 210 at 2° from the normal to the ab plane, with a harmonic mean of 5.54. Their density-of-states mass, that of one band with both spins which would hold as many carriers as all their valleys do, is 3.30 mₑ. At the edge's own wavevector, the next band of its spin lies 2.32 eV higher. Among the states within 0.1 eV of the edge, that vertical distance falls to about 2.31 eV. The other spin's edge lies about 2.31 eV higher.", "Holes, whose edge lies at the zone-boundary point k = (0.5, 0.5, −0.5): 1.87 mₑ at 10° from a, 8.75 at 10° from b and 88 normal to the ab plane, with a harmonic mean of 4.54. Their density-of-states mass, that of one band with both spins which would hold as many carriers as all their valleys do, is 5.30 mₑ. At the edge's own wavevector, the next band of its spin lies 0.17 eV lower. Among the states within 0.1 eV of the edge, that vertical distance falls to about 0.03 eV. The other spin's edge lies at about the same level.", "The gap of these bands, 0.28 eV, is well under HSE06's, 0.85, so their edges may be other states than the real ones, or have other shapes.", "The remaining notes are on the crystal's structure and ground state.", "The magnetic order is undecided, since the lowest states are too close to rank with confidence.", "In r²SCAN, a gap as narrow as this crystal's is often half the real one, or less."], "on_the_method": {"known_error": "We have no test on magnets or on bands as narrow as its electrons' and holes', whose masses depend strongly on the functional, and whose real carriers often hop as small polarons."}}, "run_times": {"this_property": ["r²SCAN single point with band energies, 6 runs (28 atoms, 120 k-points, spin-polarised): from 66 s (bands at 1 k-point) to 4.2 min (bands at 320 k-points) on 16 vCPUs (AMD EPYC), summing to 16 min.", "BoltzTraP2, band interpolation and Boltzmann transport (28 atoms, 9 bands, 465 irreducible k-points): 9 s on 4 vCPUs (AMD EPYC).", "Together these used 4.4 vCPU-hours."]}}